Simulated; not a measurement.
{"reaction": "Ti(CH3)Cl3 + HCOOH → Ti(HCOO)(CH3)Cl2 + HCl", "what": "Protolysis in the gas: the HCOO of HCOOH takes the place of Cl on Ti, and that leaves with its H.", "abbreviations": {"HCOO": "formate"}, "about": "One reaction of two uncharged molecules in the gas. The first is a precursor for atomic layer or chemical vapour deposition, a fragment of one or the product of its earlier exchanges, and the other a co-reactant, etchant, by-product or radical that it may meet. Such reactions run where doses overlap, and are only analogues of those on a surface. The reaction was listed by rule, so the same pair may react faster in another way, and its molecules may never have been made. Each is taken as a monomer, though some, such as BH3 and many of Al's, dimerise. Formulas show which atoms are joined, and no multiple bonds.", "method": {"program": "PySCF 2.15.1, in Gaussian basis sets with density fitting. Elements beyond Kr have scalar-relativistic core potentials, and lighter ones no relativity.", "search": "The learned potential OrbMol-v2 searched each molecule's shapes, conformers and spins. It sought the path from random guesses with the bonds half made, and by drawing the free molecules together, and followed each saddle down on both sides. Isomers of one complex are taken to interconvert freely.", "structures": "The lowest few forms of each molecule and the lowest path's saddles were relaxed in ωB97X-D3(BJ), in def2-TZVP with def2-SVP on C and H. So were that path's intermediates, and the reactants' complex and the deepest one where the potential binds them by over 34 kJ/mol, in one whole spin. That functional also gave the harmonic vibrations (by finite differences), the dipoles, the Mayer bond orders and the Hirshfeld charges, whose free atoms are spherical, spin-restricted Hartree–Fock ones.", "energies": "Single points on those structures in def2-TZVPD, with no counterpoise correction. ωB97M-V is the main method, and each molecule has the spin that is lowest in it. Open shells are unrestricted, and so is a singlet saddle, pair's complex or molecule with a partly filled d shell, where ωB97X-D3(BJ) finds that lower. Those states were tested for stability only in that functional, from which the others start. The d⁰ molecules of Cr, Ru and Os were tested too, unless a doubt says otherwise, but are taken as open shells only where all four functionals prefer that by 8 kJ/mol or more, since exact exchange favours it. Other singlet molecules are restricted and untested. r²SCAN has no exact exchange, and usually puts barriers too low. Spin–orbit coupling is left out, but for the levels of free O, OH and halogen atoms, which are from separate first-order PBE0 runs in our DFT code.", "CCSD(T)": "On restricted Hartree–Fock orbitals with a frozen core, in def2-TZVPP, plus MP2's change on going to def2-QZVPP. It isn't extrapolated to a complete basis. Transition metals' outer s and p shells, and the d shells of Ga to Br and In to I, are correlated in these valence bases with no counterpoise correction, which overbinds their saddles and complexes (by up to 26 kJ/mol, or 39%, in a few tests in MP2).", "thermal_terms": "Ideal gases at 1 bar, of rigid rotors with unscaled harmonic vibrations, each in one conformer. The entropy of modes under about 100 cm⁻¹ is damped by Grimme's formula. All the methods share these terms.", "rates": "Transition-state theory from the free reactants over each saddle, with Eckart's tunnelling. That is in series with their meeting, as hard spheres 5 Å across, and with the products' parting, by detailed balance with such a meeting (or for a single product, with its falling apart at kT/h). They're forward rates, in the limit of high pressure, with any complex in a steady state. An error of 10 kJ/mol changes one eightfold at 300 °C. The shared entropies' error can be tenfold too, and isn't in the spread."}, "known_errors": ["Against measurements on small molecules, ωB97M-V missed three of our five marks. Its reaction enthalpies are off by 7 kJ/mol on average (8%) in 27 cases with no transition metal, which passed, and by 20 (24%) in 14 with one, which missed. Its 16 rates of abstraction are off threefold on average, which passed. Its 12 other rates are off twentyfold, and their changes between like cases by 106%, which missed. The worst are its only two of transition metals: Ti(NMe2)4 with NH3 is ten million times too slow, for no known reason, and Fe(CO)4 with H2, which changes spin, 20,000 times too fast. Its 20 activation energies are off by 7 kJ/mol (42%), which missed. In that order CCSD(T), which lacks that Ti case, is off by 6%, 16%, elevenfold, eightfold and 21%. Four more cases have no calculated rate. Nearly all the rates are of silanes and germanes, and none is of Mo, W, Ru, Rh or Ir, nor of an exchange between centres, a silylation, an addition to an oxo or a transfer of O.", "In 47 random cases with a rate, most of them small, a separate search from other random starts gave one over ten times higher in 1 (2%), by 300,000 times, and over ten times lower in 2.", "DFT refines only the potential's lowest saddle for a stage, unless that fails. "], "molecules": {"Ti(CH3)Cl3": {"spin": "singlet", "reacting_bonds": ["Ti–Cl 2.17 Å, order 1.15"], "dipole_D": 1.74, "symmetry_number": 3}, "HCOOH": {"spin": "singlet", "reacting_bonds": ["H–O 0.97 Å, order 0.95"], "dipole_D": 1.52, "symmetry_number": 1}, "Ti(HCOO)(CH3)Cl2": {"spin": "singlet", "reacting_bonds": ["Ti–O 2.04 Å, order 0.60; summed over that group's 2 donor atoms, 1.10"], "dipole_D": 2.89, "symmetry_number": 1}, "HCl": {"spin": "singlet", "reacting_bonds": ["H–Cl 1.28 Å, order 0.99"], "dipole_D": 1.26, "symmetry_number": 1}}, "reaction_enthalpy_at_298_K_kJ_mol": {"ωB97M-V": 13.9, "PW6B95-D3(BJ)": 18.3, "PBE0-D3(BJ)": 22.0, "r²SCAN-D4": 16.3, "CCSD(T)": 10.8, "range": "11.2 kJ/mol, 69% of their mean size", "signs": "agree"}, "of_which_zero_point_kJ_mol": -11.2, "reaction_entropy_at_298_K_J_mol_K": -15.2, "ωB97M-V_reaction_free_energy_at_1_bar_kJ_mol": {"100 °C": 19.8, "200 °C": 21.5, "300 °C": 23.1, "400 °C": 24.6}, "paths": [{"whole_spin": "singlet", "tries": 192, "path": "The lowest that one search found. A lower one may exist.", "another_search": "Those tries were in two searches, and the other's path is 4.2 powers of ten slower at 300 °C in ωB97M-V.", "stages": [{"no_barrier": "On the potential the free products can fall together into the reactants' complex with no barrier. ωB97X-D3(BJ) single points at 20 places on that approach, from +12 to -80 kJ/mol over those molecules in their lowest spins, show none over 4 kJ/mol, though one between two of them wouldn't show, and that functional and basis tend to bind more than ωB97M-V does."}], "lowest_complexes_found": [{"what": "the reactants' complex", "enthalpy_over_the_free_reactants_at_298_K_kJ_mol": {"ωB97M-V": -41.2, "PW6B95-D3(BJ)": -39.0, "PBE0-D3(BJ)": -40.7, "r²SCAN-D4": -42.6, "range": "3.6 kJ/mol, 9% of their mean size", "signs": "agree"}, "entropy_at_298_K_J_mol_K": -155.8, "parting": ["Ti–Cl 2.29 Å, order 0.87", "H–O 0.99 Å, order 0.87"], "forming": ["Ti–O 2.21 Å, order 0.28", "H–Cl 2.06 Å, order 0.16"], "charge_on_the_first_reactants_atoms_e": -0.17}]}], "rates": {"caution": "Some of these results are doubtful; see the notes after them.", "no_saddle": "The methods enter only by the reaction's free energy, so their agreement says nothing of the rate's error.", "°C": [100, 200, 300, 400], "log10_rate_constant_cm3_per_molecule_and_s": {"ωB97M-V": [-12.2, -11.7, -11.4, -11.2], "PW6B95-D3(BJ)": [-12.8, -12.2, -11.8, -11.5], "PBE0-D3(BJ)": [-13.3, -12.6, -12.1, -11.8], "r²SCAN-D4": [-12.5, -12.0, -11.6, -11.4], "CCSD(T)": [-11.7, -11.4, -11.1, -11.0], "range": [1.6, 1.2, 1.0, 0.8]}, "ωB97M-V_log10_chance_per_collision": [-2.7, -2.3, -2.1, -1.9], "ωB97M-V_limited_at_300_°C_by": "the products' parting, so this is only a ceiling, and the need to line up can make the real rate far lower", "notes_on_the_results": {"caution": ["The other search's path has a saddle, whose enthalpy in ωB97M-V is +3 kJ/mol over the free reactants, and gives a log10 rate constant of -15.6 at 300 °C. The path here may go through as narrow a pass, whose entropy its ceiling leaves out, so the real rate may be as low as that."]}}, "doubts": ["Some of these results are doubtful; see the notes after them."], "notes_on_the_results": {"doubts": ["The other search's path has a saddle, whose enthalpy in ωB97M-V is +3 kJ/mol over the free reactants, and gives a log10 rate constant of -15.6 at 300 °C. The path here may go through as narrow a pass, whose entropy its ceiling leaves out, so the real rate may be as low as that."]}, "run_times": ["search over shapes, conformers and spins, with the learned potential OrbMol-v2, 4 runs (2 to 11 atoms): 10 to 40 s each on 4 vCPUs (AMD EPYC, Intel Xeon).", "ωB97X-D3(BJ) relaxations and vibrations, and single points in four functionals, in PySCF, 2 runs (8 to 11 atoms): 237 to 1,251 s each on 8 vCPUs (AMD EPYC).", "ωB97X-D3(BJ) relaxations and vibrations, and single points in four functionals, in PySCF, 2 runs (2 to 5 atoms): 8 to 63 s each on 4 vCPUs (AMD EPYC).", "search for a reaction's path, with the learned potential OrbMol-v2, 2 runs (13 atoms): 308 to 694 s each on 16 vCPUs (AMD EPYC).", "ωB97X-D3(BJ) saddle search and vibrations, and single points in four functionals, in PySCF (13 atoms): 2,894 s on 8 vCPUs (AMD EPYC).", "ωB97X-D3(BJ) relaxation of a complex, its vibrations, and single points in four functionals, in PySCF, 2 runs (13 atoms): 1,235 to 1,284 s each on 8 vCPUs (AMD EPYC, Intel Xeon).", "CCSD(T) in a triple-zeta basis, and MP2 in that and a quadruple-zeta one, in PySCF (13 atoms): 2,675 s on 32 vCPUs (AMD EPYC).", "ωB97X-D3(BJ) single points along a path, in PySCF (13 atoms): 432 s on 8 vCPUs (AMD EPYC).", "CCSD(T) in a triple-zeta basis, and MP2 in that and a quadruple-zeta one, in PySCF (8 atoms): 796 s on 8 vCPUs (AMD EPYC).", "CCSD(T) in a triple-zeta basis, and MP2 in that and a quadruple-zeta one, in PySCF, 2 runs (2 to 5 atoms): 4 to 26 s each on 4 vCPUs (AMD EPYC).", "CCSD(T) in a triple-zeta basis, and MP2 in that and a quadruple-zeta one, in PySCF (11 atoms): 1,656 s on 16 vCPUs (Intel Xeon)."]}